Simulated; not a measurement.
{"material": "amorphous Sb₂₅Ge₂₂Se₃₂.₃Te₂₀.₇", "family": "chalcogenide glasses", "design": {"Ge": 22, "As": 0, "Sb": 25, "Si": 0, "Ga": 0, "chalcogens": {"Se": 61, "Te": 39}}, "nominal_atomic_percent": {"Sb": 25, "Ge": 22, "Se": 32.33, "Te": 20.67}, "method": "One small cell of this glass, which a learned potential quenched from the melt. r²SCAN-D3 in the DFT code relaxed the atoms without spin, in a cell whose volume the potential had set, and HSE06 was run on the result. A gap lies between a cell's highest filled and lowest empty levels at Γ. The gap without tail states leaves about four orbitals per hundred atoms out of each band. The formation energy is from the elements' crystals, with no correction. The quench is many orders of magnitude faster than any real melt's, and the glass has no hydrogen or pores, so a deposited film may be denser or lighter. This composition may crystallise or unmix when it is really melted. In tests r²SCAN-D3 lowered the potential's resting cells by 20 to 75 meV/atom, so the potential's structures are approximate.", "check_against_measurements": "None of these values has been checked against measurements.", "atoms_in_the_cell": {"Ge": 18, "Sb": 20, "Se": 26, "Te": 17}, "shows_crystalline_order": false, "formation_energy_ev_per_atom": -0.064, "r2scan_gap_ev": 0.513, "r2scan_gap_without_tail_states_ev": 1.143, "hse06_gap_ev": 0.762, "hse06_gap_without_tail_states_ev": 1.437, "relaxation": {"converged": true, "steps": 22, "energy_change_ev": -2.561, "largest_force_left_ev_per_angstrom": 0.039}, "structure_from_the_learned_potential": {"cubic_cell_side_angstrom": 13.605, "positions_angstrom": {"Ge": [[9.384, 0.93, 5.136], [9.208, 10.755, 5.349], [7.509, 8.363, 12.525], [0.711, 0.94, 1.274], [4.433, 0.484, 13.49], [9.788, 6.756, 6.451], [3.011, 1.422, 3.952], [11.922, 4.749, 0.079], [2.1, 9.957, 5.64], [2.076, 4.91, 2.883], [3.756, 8.559, 8.696], [5.999, 0.223, 8.651], [7.719, 13.302, 6.86], [7.061, 13.403, 2.937], [9.967, 1.434, 0.25], [2.871, 12.385, 2.877], [12.258, 4.031, 7.866], [1.483, 8.89, 12.055]], "Sb": [[6.043, 3.756, 2.1], [6.13, 7.245, 9.242], [13.205, 12.763, 11.308], [1.178, 1.174, 8.359], [12.959, 10.13, 13.495], [3.041, 11.155, 9.25], [13.291, 7.862, 7.689], [3.925, 1.541, 7.384], [10.299, 6.294, 10.476], [8.834, 4.529, 2.819], [9.543, 7.713, 0.555], [6.246, 5.002, 5.947], [12.914, 3.022, 4.034], [0.37, 8.384, 2.106], [4.212, 8.5, 0.66], [10.205, 8.414, 4.313], [9.239, 11.576, 12.168], [6.699, 3.181, 11.615], [4.071, 4.023, 8.871], [12.174, 12.22, 7.699]], "Se": [[1.925, 7.158, 0.324], [11.714, 0.435, 9.603], [5.603, 11.623, 9.443], [1.863, 3.496, 5.034], [7.918, 8.833, 10.216], [6.654, 4.019, 8.394], [3.533, 10.124, 12.258], [1.848, 0.384, 10.764], [2.712, 11.971, 6.718], [13.438, 10.762, 9.505], [3.012, 7.928, 6.496], [1.499, 12.357, 0.764], [10.781, 8.201, 8.375], [0.68, 3.644, 9.082], [13.476, 0.543, 3.456], [10.081, 2.184, 2.716], [8.71, 4.246, 5.469], [4.182, 2.757, 11.141], [7.137, 10.553, 13.355], [5.045, 12.364, 1.687], [10.284, 4.043, 9.171], [2.979, 9.988, 3.426], [6.697, 1.64, 0.254], [10.862, 9.432, 11.99], [10.572, 12.488, 4.424], [12.523, 5.756, 6.21]], "Te": [[2.111, 7.104, 10.104], [5.754, 1.92, 4.289], [9.357, 11.43, 7.983], [12.641, 2.14, 13.201], [4.515, 6.066, 3.238], [2.893, 2.52, 1.387], [6.665, 11.602, 5.063], [11.735, 1.892, 6.377], [7.87, 0.963, 10.374], [13.066, 9.748, 5.512], [12.852, 6.04, 11.631], [5.534, 6.642, 12.569], [7.05, 7.731, 6.554], [12.217, 6.117, 2.361], [10.395, 12.456, 0.947], [7.827, 7.642, 2.898], [9.277, 4.976, 13.224]]}}, "structure_relaxed_by_dft": {"cubic_cell_side_angstrom": 13.605, "positions_angstrom": {"Ge": [[9.371, 0.981, 4.185], [9.278, 10.933, 5.187], [7.35, 8.217, 12.585], [0.872, 1.036, 1.345], [4.557, 0.647, 13.524], [10.003, 6.75, 6.66], [3.105, 1.624, 4.43], [11.853, 4.54, 0.385], [2.153, 9.859, 5.451], [1.912, 4.891, 2.83], [3.605, 8.43, 8.75], [6.09, 13.564, 8.325], [8.177, 0.126, 6.824], [7.019, 0.072, 3.055], [10.055, 1.552, 0.033], [3.037, 12.452, 3.009], [12.37, 3.938, 7.869], [0.952, 8.858, 12.136]], "Sb": [[5.836, 4.207, 2.015], [5.903, 7.029, 9.316], [13.506, 12.75, 11.611], [1.157, 0.975, 8.495], [12.468, 10.353, 0.51], [3.285, 11.062, 9.103], [13.6, 8.062, 7.808], [3.821, 1.258, 7.337], [10.5, 6.315, 10.511], [8.646, 5.018, 2.791], [9.508, 7.764, 0.479], [6.573, 5.025, 5.996], [13.066, 3.101, 4.303], [0.143, 8.37, 2.131], [3.991, 8.416, 0.641], [10.181, 8.465, 4.33], [8.864, 11.447, 11.909], [6.625, 3.076, 11.438], [4.184, 3.88, 8.505], [12.476, 12.083, 7.737]], "Se": [[1.728, 7.063, 0.291], [11.794, 0.03, 9.88], [5.885, 11.187, 8.662], [1.941, 3.787, 5.188], [7.81, 8.498, 10.251], [6.816, 3.634, 8.222], [3.157, 10.085, 12.42], [2.095, 0.369, 10.801], [2.757, 11.838, 6.631], [0.09, 10.461, 9.34], [3.016, 7.852, 6.455], [1.756, 12.531, 0.804], [11.064, 8.24, 8.6], [0.807, 3.528, 9.06], [0.051, 0.677, 3.539], [10.38, 2.384, 2.381], [8.947, 4.284, 5.341], [4.056, 3.396, 11.073], [6.9, 10.444, 13.289], [5.233, 12.569, 1.714], [10.4, 4.057, 9.177], [3.151, 9.97, 3.283], [6.661, 1.967, 0.255], [10.828, 9.309, 12.286], [10.686, 12.517, 4.054], [12.64, 5.696, 6.305]], "Te": [[1.902, 6.981, 10.054], [5.815, 2.297, 4.241], [9.534, 11.418, 7.832], [12.816, 1.645, 13.002], [4.165, 6.221, 3.26], [2.94, 2.685, 1.325], [6.762, 11.973, 5.152], [11.786, 1.802, 6.47], [6.599, 0.31, 10.866], [13.114, 9.836, 5.333], [12.896, 5.884, 11.911], [5.418, 6.477, 12.626], [7.058, 7.741, 6.809], [11.988, 6.206, 2.599], [9.707, 12.598, 0.683], [7.589, 7.697, 3.236], [9.278, 5.02, 13.194]]}}, "run_times": ["a learned potential's quench at 0.5 K/ps in LAMMPS, 4 melts to a run, 4 runs (399 to 401 atoms): 5,613 to 5,815 s each on 4 vCPUs (AMD EPYC).", "a learned potential's quench of 6 small cells in LAMMPS (81 atoms): 195 s on 4 vCPUs (AMD EPYC).", "r²SCAN-D3 relaxation, 6 runs (79 to 81 atoms): 206 to 499 s each on 16 vCPUs (Intel Xeon).", "r²SCAN-D3 single point, 6 runs (79 to 81 atoms): 14 to 32 s each on 16 vCPUs (Intel Xeon).", "HSE06 single point, 6 runs (79 to 81 atoms): 47 to 72 s each on 16 vCPUs (Intel Xeon)."]}